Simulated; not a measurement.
{"subject": "Diffusion of the Co interstitial along the coincidence interface of Si-terminated CoSi2(111) with Ta-terminated WC-type TaN(0001)", "series": ["Interstitials diffusing along the coincidence interface of Si-terminated CoSi2(111) with Ta-terminated WC-type TaN(0001), in which the moving element changes", "Diffusion of the Co interstitial along interfaces of CoSi2 (fluorite), in which the liner or cap changes"], "method": "Plane-wave PAW r²SCAN, at a cutoff of 510 eV, with no spin–orbit coupling, zero-point energy, tunnelling or entropy. The periodic cell has 189 sites and one defect, 9.9 Å from its images. Its size is fixed, as are the atoms at its second interface, 15.5 Å away through the CoSi2 and 11.0 Å on the other side. The perfect crystal's cell has 96 sites, and meshes that are about as dense. A learned potential proposed the defect's forms and the hops between them, some of several atoms at once, from 4.5 Å into the CoSi2, where heights are negative, to 1.0 Å beyond the interface. An optimiser of ours then relaxed on r²SCAN's forces the forms that might be lowest, and the forms and saddles of the lowest routes, aiming at 0.03 eV/Å, on 4 k-points and with a Gaussian smearing of 0.25 eV. Those runs had no spin. For some lesser hop it found only a path that stays under the route's top, and no saddle. Hops in which atoms pass from site to site in a ring round the cell, or that take an antisite about half its width from the rest of the defect, were left out. Each relaxed hop was traced from end to end, in steps that move no atom by more than about 1 Å, so a short one may have no points but its ends and its top. No frequencies were calculated. Each energy is a single point on 24 k-points, with a search for lower electronic states, extrapolated from a smearing of 0.15 eV. There the program solves a few k-points and interpolates to the rest, and the search's trials take a coarser mesh. The other methods are such single points on r²SCAN's deciding structures, on 24 k-points, scaled to their own volume of CoSi2: PBEsol (480 eV, lengths × 0.9993) and RPBE (480 eV, lengths × 1.0144). Lengths, charges and moments are r²SCAN's. A route is a chain of hops that carries the defect on without end, at least partly along the named direction, and its migration barrier is its highest point over that defect's lowest form. Forms with Co on the other element's site, beside an extra atom of that, were sought too, and a barrier counts from one if it's lowest. Hops to them weren't sought systematically, though any that turned up count, and that atom wasn't followed away. The clean interface has the crystal's composition, and a strongly bound defect may mean that a real one doesn't. Each migration barrier counts from the lowest state in its own cell, so where the interface binds the mover it can have a higher one than the crystal and still carry more.", "known_errors": "In random cases without a gap, a second search, twice as hard and on another potential, changed the easiest direction's value by 0.03 eV on average (2% of the mean value), and by over 0.1 eV in 4 of 32, and the other direction's by 0.02 eV on average (1% of the mean value), and by over 0.1 eV in 3 of 32. In tests, mostly of metals' grain boundaries, a new search in a cell of about twice the area changed the easiest direction's value by 0.15 eV on average (8% of the mean value), and by over 0.1 eV in 7 of 12, and the other direction's by 0.13 eV on average (6% of the mean value), and by over 0.1 eV in 3 of 11. One ordered boundary or interface at 0 K isn't a real one, which is more disordered and has many routes. ", "lab_check": "This sort missed its lab check, of activation energies along wires' interfaces. Differences between liners or caps were off by 0.39 eV, or 128% of their measured size. Real liners and caps are often amorphous, and ours are crystals.", "clean_interface": {"method": "r²SCAN", "surface_cells_of_wire_and_partner": [7, 12], "angle_between_their_shortest_lattice_vectors_deg": 10.9, "wire_strain_percent": 0, "partner_principal_strains_percent": [-2.2, -2.2], "wire_thickness_A": 15.5, "partner_thickness_A": 11.0, "wire_atoms_in_a_full_layer": 21, "wire_atoms_added_at_the_interface": 0, "wires_outer_layers": [{"atoms": 21, "spacing_from_the_partners_first_layer_A": 2.78}], "pairs_across_the_interface": {"Co-N": {"shortest_A": 3.96}, "Co-Ta": {"shortest_A": 2.75, "within_3.55_A": {"pairs_per_nm2": 21.0, "mean_A": 3.06}}, "Si-N": {"shortest_A": 3.57}, "Si-Ta": {"shortest_A": 2.42, "within_3.37_A": {"pairs_per_nm2": 25.7, "mean_A": 2.79}}}, "a_layer_of_the_wire": "It has 3 planes, over which its values are means. The outermost plane is 2.15 Å from the partner's first layer.", "work_of_separation_J_m2": 3.88, "work_of_parting_one_layer_within_the_wire_J_m2": 2.96, "found_by": "learned potentials' searches over translations and the number of the wire's formula units, with the lowest forms relaxed in r²SCAN. The orientation and termination were chosen, and the interface was kept sharp."}, "doubts": ["Some of these results are doubtful; see the notes after them."], "in_the_perfect_crystal": [{"defect": "the Co interstitial", "searched": {"PET-OMAT": {"starts": 148, "forms": 12, "paths": 334}, "r²SCAN": {"forms": 8, "paths": 1}}, "forms": [{"form": "A", "atoms_between_sites": ["Co"], "Co_atom_farthest_off_a_site": {"neighbours_A": {"Si": [2.41, 2.41, 2.41, 2.41, 2.41, 2.41, 2.41, 2.42], "Co": [2.58, 2.58, 2.58, 2.58, 2.58, 2.58]}, "next_atom_beyond_those_A": 4.4, "Voronoi_volume_A3": 10.1, "from_the_nearest_Co_site_A": 2.66, "Bader_charge_e": -0.16}, "host_atoms_well_off_their_sites": 1, "over_the_lowest_form_eV": {"r²SCAN": 0.0}}, {"form": "B", "atoms_between_sites": ["Co", "Co"], "Co_atom_farthest_off_a_site": {"neighbours_A": {"Si": [2.4, 2.4, 2.41, 2.42, 2.42, 2.43, 2.44, 2.49], "Co": [2.55, 2.57, 2.57, 2.58, 2.59, 2.59]}, "next_atom_beyond_those_A": 4.31, "Voronoi_volume_A3": 10.2, "from_the_nearest_Co_site_A": 2.64, "Bader_charge_e": -0.15}, "host_atoms_well_off_their_sites": 2, "over_the_lowest_form_eV": {"r²SCAN": 1.27}}, {"form": "C", "atoms_between_sites": ["Co", "Co"], "Co_atom_farthest_off_a_site": {"neighbours_A": {"Si": [2.33, 2.34, 2.35, 2.36, 2.44, 2.44, 2.45, 2.45], "Co": [2.57, 2.58, 2.59, 2.61, 2.63]}, "next_atom_beyond_those_A": 3.69, "Voronoi_volume_A3": 10.4, "from_the_nearest_Co_site_A": 2.6, "Bader_charge_e": -0.3}, "host_atoms_well_off_their_sites": 2, "over_the_lowest_form_eV": {"r²SCAN": 1.5}}, {"form": "D", "atoms_between_sites": ["Co", "Co"], "Co_atom_farthest_off_a_site": {"neighbours_A": {"Si": [2.39, 2.39, 2.4, 2.4, 2.41, 2.41, 2.41, 2.41], "Co": [2.58, 2.58, 2.6, 2.6, 2.61, 2.61]}, "next_atom_beyond_those_A": 3.88, "Voronoi_volume_A3": 10.1, "from_the_nearest_Co_site_A": 2.65, "Bader_charge_e": -0.2}, "host_atoms_well_off_their_sites": 2, "over_the_lowest_form_eV": {"r²SCAN": 1.66}}, {"form": "E", "atoms_between_sites": ["Co", "Co"], "Co_atom_farthest_off_a_site": {"neighbours_A": {"Si": [2.27, 2.27, 2.27, 2.27, 2.57, 2.57, 2.57, 2.57], "Co": [2.6, 2.6, 2.6, 2.6, 2.9]}, "next_atom_beyond_those_A": 4.25, "Voronoi_volume_A3": 10.9, "from_the_nearest_Co_site_A": 2.39, "Bader_charge_e": -0.37}, "host_atoms_well_off_their_sites": 2, "over_the_lowest_form_eV": {"r²SCAN": 1.71}}, {"form": "F", "atoms_between_sites": ["Co", "Co"], "Co_atom_farthest_off_a_site": {"neighbours_A": {"Si": [2.4, 2.4, 2.4, 2.4, 2.41, 2.41, 2.41, 2.41], "Co": [2.58, 2.59, 2.6, 2.6, 2.6, 2.6]}, "next_atom_beyond_those_A": 4.39, "Voronoi_volume_A3": 10.1, "from_the_nearest_Co_site_A": 2.66, "Bader_charge_e": -0.18}, "host_atoms_well_off_their_sites": 2, "over_the_lowest_form_eV": {"r²SCAN": 1.82}}, {"form": "G", "atoms_between_sites": ["Co", "Co", "Co"], "Co_atom_farthest_off_a_site": {"neighbours_A": {"Si": [2.31, 2.32, 2.35, 2.35, 2.39, 2.39, 2.4, 2.4], "Co": [2.58, 2.58, 2.59, 2.59]}, "next_atom_beyond_those_A": 3.7, "Voronoi_volume_A3": 10.2, "from_the_nearest_Co_site_A": 2.65, "Bader_charge_e": -0.4}, "host_atoms_well_off_their_sites": 3, "over_the_lowest_form_eV": {"r²SCAN": 2.73}}, {"form": "H", "atoms_between_sites": ["Co", "Co", "Co"], "Co_atom_farthest_off_a_site": {"neighbours_A": {"Si": [2.34, 2.36, 2.38, 2.42, 2.43, 2.43, 2.44, 2.46], "Co": [2.54, 2.56, 2.56, 2.58, 2.72]}, "next_atom_beyond_those_A": 4.25, "Voronoi_volume_A3": 10.4, "from_the_nearest_Co_site_A": 2.59, "Bader_charge_e": -0.25}, "host_atoms_well_off_their_sites": 3, "over_the_lowest_form_eV": {"r²SCAN": 2.85}}], "main_hops": [{"hop": 1, "between_forms": ["A", "E"], "atoms_that_move_A": [["Co", 2.47]], "Co_at_the_top": {"neighbours_A": {"Si": [2.17, 2.17, 2.17, 2.17]}, "next_atom_beyond_those_A": 2.92, "Voronoi_volume_A3": 13.6, "Bader_charge_e": -0.78}, "top_over_its_two_ends_eV": {"r²SCAN": [2.7, 0.99]}, "top_over_the_lowest_form_eV": {"r²SCAN": 2.7}}], "lowest_route_in_any_direction": {"hops_in_a_repeat": 2, "repeat_A": 5.32, "highest_hop": 1, "migration_barrier_eV": {"r²SCAN": 2.7, "PBEsol": 2.58, "RPBE": 2.33}}}], "at_the_interface": [{"defect": "the Co interstitial", "searched": {"PET-OMAT": {"starts": 340, "forms": 91, "paths": 1402}, "r²SCAN": {"forms": 17, "paths": 8, "further_tops_looked_at": 13}}, "forms": [{"form": "A", "atoms_between_sites": ["Co"], "Co_atom_farthest_off_a_site": {"height_A": -3.34, "neighbours_A": {"Si": [2.32, 2.34, 2.38, 2.41, 2.42, 2.44, 2.45, 2.52], "Co": [2.5, 2.53, 2.55, 2.57, 2.61, 2.63]}, "next_atom_beyond_those_A": 4.12, "Voronoi_volume_A3": 10.0, "from_the_nearest_Co_site_A": 2.49, "Bader_charge_e": -0.21}, "host_atoms_well_off_their_sites": 1, "over_the_lowest_form_eV": {"r²SCAN": 0.0}}, {"form": "B", "atoms_between_sites": ["Co", "Co", "Si"], "Co_atom_farthest_off_a_site": {"height_A": -3.33, "neighbours_A": {"Si": [2.33, 2.33, 2.37, 2.4, 2.4, 2.42, 2.47, 2.55], "Co": [2.49, 2.54, 2.55, 2.59, 2.62, 2.64]}, "next_atom_beyond_those_A": 4.1, "Voronoi_volume_A3": 10.0, "from_the_nearest_Co_site_A": 2.37, "Bader_charge_e": -0.22}, "host_atoms_well_off_their_sites": 1, "over_the_lowest_form_eV": {"r²SCAN": 0.18}}, {"form": "C", "atoms_between_sites": ["Co"], "Co_atom_farthest_off_a_site": {"height_A": -3.3, "neighbours_A": {"Si": [2.35, 2.36, 2.36, 2.4, 2.43, 2.43, 2.43, 2.49], "Co": [2.52, 2.54, 2.56, 2.58, 2.62, 2.69]}, "next_atom_beyond_those_A": 4.09, "Voronoi_volume_A3": 10.1, "from_the_nearest_Co_site_A": 2.43, "Bader_charge_e": -0.21}, "host_atoms_well_off_their_sites": 1, "over_the_lowest_form_eV": {"r²SCAN": 0.28}}, {"form": "D", "atoms_between_sites": ["Co"], "Co_atom_farthest_off_a_site": {"height_A": -0.6, "neighbours_A": {"Si": [2.14, 2.22, 2.35, 2.57], "Ta": [2.33, 2.5, 2.73], "Co": [2.39, 2.4, 2.51]}, "next_atom_beyond_those_A": 3.28, "Voronoi_volume_A3": 10.8, "from_the_nearest_Co_site_A": 2.01, "Bader_charge_e": -0.88, "moment_muB": 0.38}, "host_atoms_well_off_their_sites": 1, "over_the_lowest_form_eV": {"r²SCAN": 0.49}}, {"form": "E", "atoms_between_sites": ["Co"], "Co_atom_farthest_off_a_site": {"height_A": -0.62, "neighbours_A": {"Si": [2.12, 2.3, 2.38, 2.43], "Ta": [2.38, 2.52, 2.61], "Co": [2.38, 2.42, 2.47]}, "next_atom_beyond_those_A": 3.29, "Voronoi_volume_A3": 10.8, "from_the_nearest_Co_site_A": 2.08, "Bader_charge_e": -0.86}, "host_atoms_well_off_their_sites": 1, "over_the_lowest_form_eV": {"r²SCAN": 0.53}}, {"form": "F", "atoms_between_sites": ["Co"], "Co_atom_farthest_off_a_site": {"height_A": -3.23, "neighbours_A": {"Si": [2.28, 2.36, 2.37, 2.38, 2.39, 2.42, 2.43, 2.47], "Co": [2.53, 2.55, 2.6, 2.6, 2.64, 2.77]}, "next_atom_beyond_those_A": 4.2, "Voronoi_volume_A3": 10.0, "from_the_nearest_Co_site_A": 2.57, "Bader_charge_e": -0.27}, "host_atoms_well_off_their_sites": 1, "over_the_lowest_form_eV": {"r²SCAN": 0.59}}, {"form": "G", "atoms_between_sites": ["Co"], "Co_atom_farthest_off_a_site": {"height_A": -3.2, "neighbours_A": {"Si": [2.31, 2.35, 2.38, 2.39, 2.41, 2.42, 2.44, 2.45], "Co": [2.57, 2.58, 2.6, 2.6, 2.6, 2.75]}, "next_atom_beyond_those_A": 4.22, "Voronoi_volume_A3": 10.1, "from_the_nearest_Co_site_A": 2.55, "Bader_charge_e": -0.23, "moment_muB": 0.26}, "host_atoms_well_off_their_sites": 1, "over_the_lowest_form_eV": {"r²SCAN": 0.59}}, {"form": "H", "atoms_between_sites": ["Co"], "Co_atom_farthest_off_a_site": {"height_A": -0.62, "neighbours_A": {"Si": [2.14, 2.27, 2.32, 2.39], "Ta": [2.34, 2.44, 2.82], "Co": [2.39, 2.44, 2.51]}, "next_atom_beyond_those_A": 3.2, "Voronoi_volume_A3": 10.7, "from_the_nearest_Co_site_A": 2.35, "Bader_charge_e": -0.93}, "host_atoms_well_off_their_sites": 1, "over_the_lowest_form_eV": {"r²SCAN": 0.59}}, {"form": "I", "atoms_between_sites": ["Co", "Co", "Si", "Si"], "Co_atom_farthest_off_a_site": {"height_A": -0.71, "neighbours_A": {"Si": [2.08, 2.22, 2.23, 2.62], "Ta": [2.44, 2.61, 2.63], "Co": [2.49, 2.53, 2.58]}, "next_atom_beyond_those_A": 3.38, "Voronoi_volume_A3": 11.0, "from_the_nearest_Co_site_A": 2.05, "Bader_charge_e": -1.04, "moment_muB": 0.11}, "host_atoms_well_off_their_sites": 3, "over_the_lowest_form_eV": {"r²SCAN": 0.78}}, {"form": "J", "atoms_between_sites": ["Co", "Co", "Si"], "Co_atom_farthest_off_a_site": {"height_A": -0.66, "neighbours_A": {"Si": [2.07, 2.26, 2.41, 2.49], "Ta": [2.44, 2.51, 2.62], "Co": [2.48, 2.49, 2.57]}, "next_atom_beyond_those_A": 3.33, "Voronoi_volume_A3": 10.9, "from_the_nearest_Co_site_A": 2.03, "Bader_charge_e": -1.03}, "host_atoms_well_off_their_sites": 1, "over_the_lowest_form_eV": {"r²SCAN": 0.95}}, {"form": "K", "atoms_between_sites": ["Co", "Si"], "Co_atom_farthest_off_a_site": {"height_A": -0.65, "neighbours_A": {"Si": [2.13, 2.18, 2.24, 2.37], "Ta": [2.3, 2.49], "Co": [2.33, 2.44, 2.63]}, "next_atom_beyond_those_A": 2.86, "Voronoi_volume_A3": 10.3, "from_the_nearest_Co_site_A": 1.95, "Bader_charge_e": -1.22}, "host_atoms_well_off_their_sites": 1, "over_the_lowest_form_eV": {"r²SCAN": 1.32}}, {"form": "L", "atoms_between_sites": ["Co", "Co", "Si", "Si"], "Co_atom_farthest_off_a_site": {"height_A": -0.66, "neighbours_A": {"Si": [2.14, 2.21, 2.28, 2.34], "Ta": [2.34, 2.43], "Co": [2.43, 2.45, 2.5]}, "next_atom_beyond_those_A": 3.01, "Voronoi_volume_A3": 10.5, "from_the_nearest_Co_site_A": 2.18, "Bader_charge_e": -1.08}, "host_atoms_well_off_their_sites": 1, "over_the_lowest_form_eV": {"r²SCAN": 1.36}}, {"form": "M", "atoms_between_sites": ["Co", "Co", "Si"], "Co_atom_farthest_off_a_site": {"height_A": -0.68, "neighbours_A": {"Si": [2.1, 2.17, 2.25, 2.53], "Ta": [2.41, 2.44], "Co": [2.43, 2.57]}, "next_atom_beyond_those_A": 2.82, "Voronoi_volume_A3": 11.0, "from_the_nearest_Co_site_A": 2.21, "Bader_charge_e": -1.17, "moment_muB": 0.06}, "host_atoms_well_off_their_sites": 2, "over_the_lowest_form_eV": {"r²SCAN": 1.53}}], "main_hops": [{"hop": 1, "between_forms": ["D", "I"], "atoms_that_move_A": [["Co", 2.05], ["Si", 1.28]], "Co_at_the_top": {"height_A": -1.07, "neighbours_A": {"Si": [2.15, 2.17, 2.33], "Co": [2.35]}, "next_atom_beyond_those_A": 2.61, "Voronoi_volume_A3": 13.7, "Bader_charge_e": -0.56, "moment_muB": 0.78}, "top_over_its_two_ends_eV": {"r²SCAN": [0.87, 0.58]}, "top_over_the_lowest_form_eV": {"r²SCAN": 1.36}}, {"hop": 2, "between_forms": ["M", "H"], "atoms_that_move_A": [["Co", 1.63], ["Si", 1.15]], "Co_at_the_top": {"height_A": -1.01, "neighbours_A": {"Si": [2.15, 2.18, 2.29, 2.3]}, "next_atom_beyond_those_A": 2.55, "Voronoi_volume_A3": 12.5, "Bader_charge_e": -0.84, "moment_muB": 0.69}, "top_over_its_two_ends_eV": {"r²SCAN": [0.11, 1.05]}, "top_over_the_lowest_form_eV": {"r²SCAN": 1.64}}, {"hop": 3, "between_forms": ["L", "K"], "atoms_that_move_A": [["Si", 1.26], ["Si", 1.13], ["Co", 1.12], ["Co", 1.11], ["Co", 1.06], ["Co", 1.05], ["Si", 0.95], ["Si", 0.94], ["Co", 0.93], ["Si", 0.91], ["Si", 0.91], ["Si", 0.9], ["Si", 0.85], ["Si", 0.83], ["Co", 0.83], ["Co", 0.81], ["Si", 0.8]], "Si_at_the_top": {"height_A": -1.14, "neighbours_A": {"Co": [2.19, 2.23, 2.31], "Si": [2.41, 2.62, 2.63], "Ta": [2.45]}, "next_atom_beyond_those_A": 3.21, "Voronoi_volume_A3": 14.0, "Bader_charge_e": 0.21}, "top_over_its_two_ends_eV": {"r²SCAN": [0.39, 0.42]}, "top_over_the_lowest_form_eV": {"r²SCAN": 1.74}}, {"hop": 4, "between_forms": ["L", "J"], "atoms_that_move_A": [["Co", 2.35], ["Co", 1.85], ["Si", 0.87], ["Si", 0.82]], "Co_at_the_top": {"height_A": -1.08, "neighbours_A": {"Si": [2.17, 2.18, 2.29], "Co": [2.37], "Ta": [2.56]}, "next_atom_beyond_those_A": 2.9, "Voronoi_volume_A3": 13.8, "Bader_charge_e": -0.52, "moment_muB": 0.87}, "top_over_its_two_ends_eV": {"r²SCAN": [0.93, 1.34]}, "top_over_the_lowest_form_eV": {"r²SCAN": 2.29}}], "lowest_route_along_[-101]": {"hops_in_a_repeat": 7, "repeat_A": {"[-101]": 9.4, "[1-21]": 3.26}, "highest_hop": 4, "migration_barrier_eV": {"r²SCAN": 2.29, "PBEsol": 2.33, "RPBE": 1.93}}, "lowest_route_along_[1-21]": {"hops_in_a_repeat": 7, "repeat_A": {"[-101]": 9.4, "[1-21]": 3.26}, "highest_hop": 4, "migration_barrier_eV": {"r²SCAN": 2.29, "PBEsol": 2.33, "RPBE": 1.93}}}], "result": {"in the perfect crystal": {"migration_barrier_eV": {"r²SCAN": 2.7, "PBEsol": 2.58, "RPBE": 2.33}}, "along [-101]": {"migration_barrier_eV": {"r²SCAN": 2.29, "PBEsol": 2.33, "RPBE": 1.93}}, "along [1-21]": {"migration_barrier_eV": {"r²SCAN": 2.29, "PBEsol": 2.33, "RPBE": 1.93}}, "segregation_energy_eV_negative_if_bound": {"r²SCAN": 0.05, "PBEsol": -0.04, "RPBE": -0.06}, "easiest_top_over_the_lowest_state_in_the_perfect_crystal_eV": {"r²SCAN": 2.34, "PBEsol": 2.29, "RPBE": 1.87}, "easiest_direction_less_the_perfect_crystal_eV": {"r²SCAN": -0.41, "PBEsol": -0.26, "RPBE": -0.39}, "agreement": "The methods agree on the sign. In r²SCAN, PBEsol and RPBE the migration barrier is lower along the interface. They span 0.15 eV, or 37% of the largest.", "with_the_segregation_energy_counted": {"about": "That difference plus the segregation energy is the change in the activation energy of the flux that this defect carries, while it's dilute and in equilibrium with the perfect crystal. A strongly bound one soon fills its sites, and then gains less. Another defect may carry more.", "easiest_direction_less_the_perfect_crystal_eV": {"r²SCAN": -0.36, "PBEsol": -0.29, "RPBE": -0.46}, "agreement": "The methods agree on the sign. In r²SCAN, PBEsol and RPBE that flux has a lower activation energy along the interface. They span 0.17 eV, or 37% of the largest."}, "log10_rates": {"about": "The common logarithm of (kT/h) exp(−E/kT), per second, with that migration barrier as E. The prefactor is assumed, and entropies and correlation are left out, so it may be off by a few powers of ten. It's for a defect that is already there.", "at_100_C": {"easiest direction": {"r²SCAN": -18.0, "PBEsol": -18.6, "RPBE": -13.2, "spread": 5.4}, "perfect crystal": {"r²SCAN": -23.6, "PBEsol": -22.0, "RPBE": -18.6, "spread": 5.0}}, "at_400_C": {"easiest direction": {"r²SCAN": -4.0, "PBEsol": -4.3, "RPBE": -1.3, "spread": 3.0}, "perfect crystal": {"r²SCAN": -7.1, "PBEsol": -6.2, "RPBE": -4.3, "spread": 2.8}}}}, "structures": {"of": "the Co interstitial, at the interface, relaxed in r²SCAN", "cell_A": [[9.3964, 3.255, 0.0], [-7.5171, 6.51, 0.0], [-0.1639, 0.9145, 26.5371]], "interface_at_z_A": 13.27, "symbols": "Si Si Si Si Si Si Si Si Si Si Si Si Si Si N N N N N N N N N N N N Ta Ta Ta Ta Ta Ta Ta Ta Ta Ta Ta Ta Co Co Co Co Co Co Co Si Si Si Si Si Si Si Si Si Si Si Si Si Si Si Si Si Si Si Si Si Si Si Si Si Si Si Si Si Si Si Si Si Si Si Si Si Si Si Si Si Si Si Si Si Si Si Si Si Si Si Si Si Si Si Si Ta Ta Ta Ta Ta Ta Ta Ta Ta Ta Ta Ta N N N N N N N N N N N N Ta Ta Ta Ta Ta Ta Ta Ta Ta Ta Ta Ta N N N N N N N N N N N N Ta Ta Ta Ta Ta Ta Ta Ta Ta Ta Ta Ta Co Co Co Co Co Co Co Co Co Co Co Co Co Co Co Co Co Co Co Co Co Co Co Co Co Co Co Co Co", "lowest_form_A": [[1.67, 10.32, 25.23], [-2.22, 3.85, 25.54], [-4.14, 7.26, 25.21], [1.7, 3.81, 25.21], [-0.37, 7.23, 25.24], [5.19, 3.73, 25.2], [3.33, 7.01, 25.23], [7.32, 3.99, 0.1], [-3.95, 4.06, 0.1], [1.69, 0.74, 0.13], [-0.13, 4.01, 0.1], [-2.02, 7.27, 0.14], [3.58, 4.04, 0.13], [1.71, 7.27, 0.1], [3.73, 4.38, 21.62], [-0.01, 7.63, 21.68], [0.94, 4.9, 21.61], [1.87, 2.2, 21.62], [-2.83, 8.19, 21.63], [-1.88, 5.46, 21.58], [-0.97, 2.74, 21.58], [-4.71, 6.03, 21.6], [5.61, 6.57, 21.57], [6.53, 3.84, 21.6], [1.85, 9.8, 21.67], [2.8, 7.1, 21.67], [5.26, 4.99, 23.02], [1.55, 8.18, 23.33], [2.44, 5.46, 23.11], [3.42, 2.76, 23.17], [-1.25, 8.77, 23.11], [-0.32, 5.97, 23.08], [0.57, 3.22, 23.02], [-3.07, 6.56, 23.03], [-2.21, 3.84, 23.08], [8.09, 4.4, 23.07], [-5.94, 7.06, 23.11], [4.4, 7.66, 23.07], [-0.28, 9.35, 25.7], [5.3, 6.03, 25.63], [-5.94, 5.94, 25.7], [-0.35, 2.76, 25.63], [-2.2, 6.02, 25.65], [3.42, 2.76, 26.13], [1.46, 6.03, 25.7], [-5.81, 5.12, 1.58], [-0.18, 1.86, 1.57], [-2.04, 5.13, 1.58], [3.59, 1.88, 1.79], [1.7, 5.12, 1.58], [-0.17, 8.38, 1.58], [5.46, 5.14, 1.57], [1.68, 9.46, 3.12], [-2.06, 2.96, 3.15], [-3.93, 6.21, 3.16], [1.7, 2.96, 3.15], [-0.15, 6.2, 3.16], [5.47, 2.97, 3.15], [3.59, 6.24, 3.15], [-3.93, 4.07, 4.66], [-5.81, 7.32, 4.67], [-0.18, 4.07, 4.66], [-2.05, 7.33, 4.68], [3.58, 4.08, 4.68], [1.69, 7.32, 4.66], [7.34, 4.09, 4.65], [3.58, 8.42, 6.18], [-0.18, 1.92, 6.19], [-2.06, 5.16, 6.24], [3.6, 1.91, 6.21], [1.7, 5.15, 6.2], [-0.18, 8.41, 6.19], [5.46, 5.17, 6.21], [-2.07, 3.04, 7.74], [-3.91, 6.28, 7.73], [1.71, 2.99, 7.71], [-0.2, 6.25, 7.74], [5.48, 3.05, 7.71], [3.56, 6.26, 7.71], [1.68, 9.53, 7.61], [-3.92, 4.11, 9.33], [-5.74, 7.41, 9.09], [-0.19, 4.12, 9.35], [-2.06, 7.35, 9.33], [3.57, 4.11, 9.34], [1.7, 7.27, 9.11], [7.25, 4.15, 9.22], [-0.17, 2.06, 10.78], [-2.05, 5.21, 10.89], [3.59, 1.94, 10.8], [1.7, 5.2, 10.79], [-0.31, 8.4, 10.77], [5.44, 5.21, 10.81], [3.74, 8.38, 10.75], [-1.96, 2.81, 12.22], [-4.21, 6.27, 12.27], [1.72, 2.89, 12.24], [0.04, 6.52, 12.16], [5.39, 3.06, 12.16], [3.52, 6.39, 12.2], [1.78, 9.59, 12.31], [5.32, 4.93, 14.18], [1.56, 8.08, 14.33], [2.48, 5.41, 14.35], [3.46, 2.76, 14.28], [-1.21, 8.67, 14.36], [-0.38, 5.94, 14.46], [0.54, 3.29, 14.42], [-3.1, 6.55, 14.46], [-2.21, 3.88, 14.42], [8.11, 4.35, 14.34], [-5.96, 7.12, 14.28], [4.39, 7.66, 14.36], [3.75, 4.37, 15.76], [-0.0, 7.61, 15.86], [0.92, 4.89, 15.88], [1.88, 2.21, 15.8], [-2.81, 8.18, 15.84], [-1.91, 5.46, 15.93], [-0.98, 2.73, 15.85], [-4.72, 6.01, 15.83], [5.6, 6.55, 15.81], [6.55, 3.83, 15.78], [1.87, 9.78, 15.78], [2.81, 7.06, 15.82], [5.3, 4.92, 17.23], [1.56, 8.17, 17.28], [2.49, 5.45, 17.27], [3.43, 2.75, 17.25], [-1.26, 8.72, 17.27], [-0.32, 6.0, 17.32], [0.61, 3.28, 17.28], [-3.16, 6.55, 17.3], [-2.22, 3.82, 17.29], [8.12, 4.36, 17.26], [-5.97, 7.09, 17.25], [4.36, 7.63, 17.27], [3.74, 4.37, 18.71], [-0.01, 7.64, 18.74], [0.93, 4.92, 18.73], [1.87, 2.2, 18.72], [-2.84, 8.19, 18.73], [-1.89, 5.46, 18.74], [-0.96, 2.74, 18.72], [-4.72, 6.01, 18.72], [5.61, 6.54, 18.71], [6.56, 3.83, 18.71], [1.86, 9.79, 18.73], [2.8, 7.09, 18.73], [5.3, 4.92, 20.15], [1.55, 8.18, 20.23], [2.49, 5.47, 20.19], [3.43, 2.75, 20.18], [-1.27, 8.72, 20.19], [-0.32, 6.01, 20.19], [0.61, 3.29, 20.17], [-3.15, 6.56, 20.17], [-2.21, 3.83, 20.16], [8.12, 4.37, 20.17], [-5.97, 7.09, 20.18], [4.36, 7.64, 20.18], [1.7, 7.29, 2.34], [7.34, 4.06, 2.34], [-3.92, 4.05, 2.34], [1.68, 0.77, 2.37], [-0.18, 4.03, 2.34], [-2.02, 7.28, 2.38], [3.58, 4.09, 2.38], [3.57, 6.25, 5.44], [1.69, 9.5, 5.39], [-2.06, 3.0, 5.45], [-3.93, 6.24, 5.45], [1.71, 2.98, 5.43], [-0.18, 6.23, 5.45], [5.47, 3.0, 5.43], [5.41, 5.23, 8.53], [3.56, 8.46, 8.49], [-0.21, 1.93, 8.52], [-2.07, 5.2, 8.6], [3.66, 1.97, 8.53], [1.69, 5.12, 8.51], [-0.17, 8.45, 8.52], [7.34, 4.01, 11.52], [-3.84, 4.01, 11.88], [-7.72, 6.31, 9.93], [-0.17, 4.24, 11.86], [-2.15, 7.32, 11.97], [3.54, 4.17, 11.81], [1.76, 7.48, 11.31], [-5.86, 7.34, 11.29]], "top_of_the_easiest_route_A": [[1.67, 10.32, 25.23], [-2.22, 3.85, 25.54], [-4.14, 7.26, 25.21], [1.7, 3.81, 25.21], [-0.37, 7.23, 25.24], [5.19, 3.73, 25.2], [3.33, 7.01, 25.23], [7.32, 3.99, 0.1], [-3.95, 4.06, 0.1], [1.69, 0.74, 0.13], [-0.13, 4.01, 0.1], [-2.02, 7.27, 0.14], [3.58, 4.04, 0.13], [1.71, 7.27, 0.1], [3.73, 4.38, 21.62], [-0.01, 7.63, 21.68], [0.94, 4.9, 21.61], [1.87, 2.2, 21.62], [-2.83, 8.19, 21.63], [-1.88, 5.46, 21.58], [-0.97, 2.74, 21.58], [-4.71, 6.03, 21.6], [5.61, 6.57, 21.57], [6.53, 3.84, 21.6], [1.85, 9.8, 21.67], [2.8, 7.1, 21.67], [5.26, 4.99, 23.02], [1.55, 8.18, 23.33], [2.44, 5.46, 23.11], [3.42, 2.76, 23.17], [-1.25, 8.77, 23.11], [-0.32, 5.97, 23.08], [0.57, 3.22, 23.02], [-3.07, 6.56, 23.03], [-2.21, 3.84, 23.08], [8.09, 4.4, 23.07], [-5.94, 7.06, 23.11], [4.4, 7.66, 23.07], [-0.28, 9.35, 25.7], [5.3, 6.03, 25.63], [-5.94, 5.94, 25.7], [-0.35, 2.76, 25.63], [-2.2, 6.02, 25.65], [3.42, 2.76, 26.13], [1.46, 6.03, 25.7], [-5.72, 5.18, 1.58], [-0.09, 1.92, 1.56], [-1.96, 5.18, 1.57], [3.71, 1.97, 1.78], [1.78, 5.19, 1.58], [-0.08, 8.44, 1.57], [5.54, 5.19, 1.56], [1.8, 9.55, 3.11], [-1.95, 3.04, 3.1], [-3.82, 6.29, 3.11], [1.81, 3.06, 3.13], [-0.03, 6.28, 3.12], [5.59, 3.06, 3.13], [3.7, 6.34, 3.13], [-3.71, 4.23, 4.63], [-5.59, 7.5, 4.65], [0.04, 4.22, 4.63], [-1.82, 7.49, 4.66], [3.81, 4.25, 4.67], [1.92, 7.49, 4.64], [7.56, 4.23, 4.62], [3.83, 8.61, 6.15], [0.07, 2.1, 6.15], [-1.82, 5.33, 6.12], [3.82, 2.09, 6.14], [1.96, 5.36, 6.19], [0.07, 8.59, 6.13], [5.7, 5.35, 6.15], [-1.73, 3.24, 7.65], [-3.6, 6.53, 7.66], [2.06, 3.3, 7.68], [0.17, 6.49, 7.67], [5.82, 3.28, 7.68], [3.9, 6.55, 7.68], [2.07, 9.81, 7.67], [-3.6, 4.39, 9.26], [-5.44, 7.67, 9.22], [0.23, 4.39, 9.25], [-1.68, 7.65, 9.09], [3.95, 4.37, 9.25], [2.11, 7.62, 9.26], [7.68, 4.36, 9.07], [0.31, 2.33, 10.72], [-1.5, 5.61, 10.52], [4.05, 2.31, 10.64], [2.19, 5.56, 10.8], [0.38, 8.82, 10.67], [5.87, 5.48, 10.69], [3.92, 8.87, 10.63], [-1.4, 3.22, 12.26], [-3.34, 7.15, 12.25], [2.11, 3.38, 12.15], [0.34, 6.85, 12.22], [6.08, 3.39, 12.18], [4.15, 6.4, 12.24], [1.98, 9.95, 12.24], [5.2, 4.83, 14.3], [1.48, 8.14, 14.36], [2.42, 5.39, 14.2], [3.38, 2.63, 14.29], [-1.33, 8.57, 14.36], [-0.37, 5.91, 14.49], [0.53, 3.24, 14.34], [-3.22, 6.43, 14.55], [-2.33, 3.8, 14.49], [8.01, 4.36, 14.27], [-6.0, 7.03, 14.35], [4.29, 7.6, 14.46], [3.68, 4.32, 15.76], [-0.06, 7.58, 15.87], [0.89, 4.84, 15.84], [1.82, 2.15, 15.81], [-2.88, 8.12, 15.87], [-1.93, 5.4, 15.93], [-1.01, 2.7, 15.84], [-4.79, 5.94, 15.92], [5.52, 6.49, 15.88], [6.49, 3.77, 15.78], [1.8, 9.77, 15.8], [2.72, 7.03, 15.82], [5.26, 4.87, 17.26], [1.5, 8.14, 17.29], [2.44, 5.42, 17.25], [3.38, 2.71, 17.26], [-1.31, 8.68, 17.28], [-0.36, 5.96, 17.32], [0.57, 3.24, 17.27], [-3.19, 6.51, 17.34], [-2.25, 3.78, 17.31], [8.08, 4.33, 17.25], [-6.02, 7.06, 17.29], [4.3, 7.59, 17.31], [3.7, 4.35, 18.71], [-0.04, 7.61, 18.75], [0.91, 4.89, 18.73], [1.84, 2.18, 18.73], [-2.86, 8.16, 18.74], [-1.92, 5.43, 18.75], [-0.98, 2.71, 18.72], [-4.76, 5.98, 18.75], [5.58, 6.52, 18.73], [6.53, 3.81, 18.72], [1.82, 9.77, 18.74], [2.76, 7.06, 18.74], [5.28, 4.9, 20.16], [1.53, 8.16, 20.24], [2.47, 5.45, 20.18], [3.41, 2.74, 20.19], [-1.28, 8.71, 20.19], [-0.33, 5.99, 20.19], [0.6, 3.28, 20.16], [-3.16, 6.54, 20.18], [-2.23, 3.82, 20.17], [8.1, 4.36, 20.18], [-5.99, 7.08, 20.19], [4.34, 7.63, 20.19], [1.81, 7.37, 2.33], [7.44, 4.12, 2.32], [-3.83, 4.12, 2.32], [1.79, 0.86, 2.35], [-0.08, 4.1, 2.33], [-1.91, 7.35, 2.37], [3.68, 4.17, 2.38], [3.81, 6.44, 5.41], [1.93, 9.68, 5.39], [-1.83, 3.14, 5.37], [-3.7, 6.42, 5.38], [1.93, 3.18, 5.41], [0.07, 6.39, 5.4], [5.7, 3.17, 5.41], [5.77, 5.48, 8.46], [3.94, 8.73, 8.46], [0.19, 2.24, 8.47], [-1.72, 5.39, 8.41], [3.93, 2.21, 8.42], [2.08, 5.46, 8.52], [0.23, 8.68, 8.42], [7.79, 4.52, 11.29], [-1.8, 5.48, 12.58], [-5.39, 7.7, 11.63], [0.36, 4.58, 11.74], [-1.47, 7.77, 11.34], [4.05, 4.34, 11.73], [2.38, 7.7, 11.84], [5.3, 8.25, 12.19]]}, "notes_on_the_results": {"doubts": ["For the Co interstitial, at the interface: in this narrow cell it can travel through its periodic image, by a closed row of displaced atoms or by leaving a part of itself behind, which is no lone defect's route. Such forms, and the hops whose proposed paths do so, were set aside. ", "For the Co interstitial, at the interface: at its highest point in either direction the two sides have sheared by 0.7 Å, which one defect couldn't do to a wide interface, so that barrier may depend on the cell's width."]}, "run_times": ["search for forms and paths on the learned potential PET-OMAT, 2 runs (190 atoms): 2,312 to 4,735 s each on 16 vCPUs (AMD EPYC, Intel Xeon).", "r²SCAN relaxations of forms, paths and saddles in the DFT code, 21 runs (97 to 190 atoms): 193 to 2,203 s each on 8 vCPUs (AMD EPYC, AMD EPYC 9755, Intel Xeon).", "r²SCAN relaxations of forms, paths and saddles in the DFT code, in which at least one calculation stopped for want of memory, 22 runs: 767 to 9,300 s each on 8 vCPUs (AMD EPYC, AMD EPYC 9755, Intel Xeon).", "r²SCAN relaxations of forms, paths and saddles in the DFT code, 22 runs (190 atoms): 395 to 6,083 s each on 16 vCPUs (AMD EPYC, AMD EPYC 9755, Intel Xeon, Intel Xeon 6975P-C, Intel Xeon Platinum 8488C).", "search for forms and paths on the learned potential PET-OMAT, 18 runs (97 to 190 atoms): 3 to 2,207 s each on 8 vCPUs (AMD EPYC, Intel Xeon).", "r²SCAN single point, with a search for lower electronic states, in the DFT code, 17 runs (190 atoms): 70 to 121 s each on one H100.", "PBEsol stresses of the perfect crystal, for its lattice, in the DFT code (3 atoms): 6 s on 16 vCPUs (AMD EPYC).", "PBEsol single point, with a search for lower electronic states, in the DFT code, 2 runs (190 atoms): 34 to 36 s each on one H100.", "RPBE stresses of the perfect crystal, for its lattice, in the DFT code (3 atoms): 6 s on 16 vCPUs (AMD EPYC).", "RPBE single point, with a search for lower electronic states, in the DFT code, 2 runs (190 atoms): 35 to 39 s each on one H100.", "r²SCAN single point, with a search for lower electronic states, in the DFT code (189 atoms): 73 s on one H200.", "PBEsol single point, with a search for lower electronic states, in the DFT code (189 atoms): 31 s on one H200.", "RPBE single point, with a search for lower electronic states, in the DFT code (189 atoms): 32 s on one H200.", "r²SCAN single point, with a search for lower electronic states, in the DFT code, 10 runs (96 to 97 atoms): 340 to 845 s each on 8 vCPUs (AMD EPYC, Intel Xeon).", "PBEsol single point, with a search for lower electronic states, in the DFT code, 3 runs (96 to 97 atoms): 219 to 286 s each on 8 vCPUs (AMD EPYC).", "RPBE single point, with a search for lower electronic states, in the DFT code, 3 runs (96 to 97 atoms): 174 to 328 s each on 8 vCPUs (AMD EPYC)."]}